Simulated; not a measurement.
{"formula": "LaPt3Sn", "space_group": "P4mm", "property": "Bader charges", "method": {"name": "r²SCAN, with Bader's analysis of the density", "program": "our DFT code", "known_error": "In our tests on over 100 crystals, our DFT code's and VASP's mean charges of an element differed by 0.01 e in the median, and by about 0.3 e at most, in perchlorates, where our DFT code's match a calculation with all the electrons."}, "notes": ["Sites are numbered by element in the order of the structure's list, and are given only where an element's atoms differ by 0.05 e or more.", "A Bader charge is not an oxidation state: in a salt it's usually smaller, and in an alloy it also counts how the atoms share the space.", "Our own script averages the atoms' charges, and gives any maximum of the density on a bond between two like atoms of a non-metal or metalloid to those atoms.", "Electrons between the atoms, as in an electride, count as an atom's unless the density has a maximum there.", "The values leave out spin–orbit coupling."], "values": {"mean_charges_e": {"La": 1.64, "Pt": -0.77, "Sn": 0.67}, "charges_of_unlike_sites_e": {"Pt1": -1.01, "Pt2": -0.65}, "mean_basin_volumes_Å3": {"La": 20.8, "Pt": 21.9, "Sn": 20.8}}, "structure": {"cell": {"a": 4.178, "c": 6.14}, "sites": [["La", "1a", 0, 0, 0], ["Pt", "1b", 0.5, 0.5, 0.0673], ["Pt", "2c", 0.5, 0, 0.3794], ["Sn", "1b", 0.5, 0.5, 0.6465]], "relaxed_in": "r²SCAN", "starting_structure": "a guess, made by putting other elements into another crystal's structure, and relaxing or resizing it with learned potentials"}, "ground_state": {"method": "r²SCAN", "program": "our DFT code", "energy_above_hull_meV_per_atom": 45, "magnetic_order": "none"}, "run_times": {"this_property": ["Our DFT code, r²SCAN single point with Bader charges (5 atoms, 810 k-points): 29 s on 4 vCPUs (Intel Xeon)."]}}